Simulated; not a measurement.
{"reaction": "MoF6 + Al(CH3)3 → Mo(CH3)F5 + Al(CH3)2F", "what": "Exchange of ligands in the gas: F on Mo changes places with CH3 on the Al of Al(CH3)3.", "about": "One reaction of two uncharged molecules in the gas. The first is a precursor for atomic layer or chemical vapour deposition, a fragment of one or the product of its earlier exchanges, and the other a co-reactant, etchant, by-product or radical that it may meet. Such reactions run where doses overlap, and are only analogues of those on a surface. The reaction was listed by rule, so the same pair may react faster in another way, and its molecules may never have been made. Each is taken as a monomer, though some, such as BH3 and many of Al's, dimerise. Formulas show which atoms are joined, and no multiple bonds.", "method": {"program": "PySCF 2.15.1, in Gaussian basis sets with density fitting. Elements beyond Kr have scalar-relativistic core potentials, and lighter ones no relativity.", "search": "The learned potential OrbMol-v2 searched each molecule's shapes, conformers and spins. It sought the path from random guesses with the bonds half made, and by drawing the free molecules together, and followed each saddle down on both sides. Isomers of one complex are taken to interconvert freely.", "structures": "The lowest few forms of each molecule and the lowest path's saddles were relaxed in ωB97X-D3(BJ), in def2-TZVP with def2-SVP on C and H. So were that path's intermediates, and the reactants' complex and the deepest one where the potential binds them by over 34 kJ/mol, in one whole spin. That functional also gave the harmonic vibrations (by finite differences), the dipoles, the Mayer bond orders and the Hirshfeld charges, whose free atoms are spherical, spin-restricted Hartree–Fock ones.", "energies": "Single points on those structures in def2-TZVPD, with no counterpoise correction. ωB97M-V is the main method, and each molecule has the spin that is lowest in it. Open shells are unrestricted, and so is a singlet saddle, pair's complex or molecule with a partly filled d shell, where ωB97X-D3(BJ) finds that lower. Those states were tested for stability only in that functional, from which the others start. The d⁰ molecules of Cr, Ru and Os were tested too, unless a doubt says otherwise, but are taken as open shells only where all four functionals prefer that by 8 kJ/mol or more, since exact exchange favours it. Other singlet molecules are restricted and untested. r²SCAN has no exact exchange, and usually puts barriers too low. Spin–orbit coupling is left out, but for the levels of free O, OH and halogen atoms, which are from separate first-order PBE0 runs in our DFT code.", "CCSD(T)": "On restricted Hartree–Fock orbitals with a frozen core, in def2-TZVPP, plus MP2's change on going to def2-QZVPP. It isn't extrapolated to a complete basis. Transition metals' outer s and p shells, and the d shells of Ga to Br and In to I, are correlated in these valence bases with no counterpoise correction, which overbinds their saddles and complexes (by up to 26 kJ/mol, or 39%, in a few tests in MP2).", "thermal_terms": "Ideal gases at 1 bar, of rigid rotors with unscaled harmonic vibrations, each in one conformer. The entropy of modes under about 100 cm⁻¹ is damped by Grimme's formula. All the methods share these terms.", "rates": "Transition-state theory from the free reactants over each saddle, with Eckart's tunnelling. That is in series with their meeting, as hard spheres 5 Å across, and with the products' parting, by detailed balance with such a meeting (or for a single product, with its falling apart at kT/h). They're forward rates, in the limit of high pressure, with any complex in a steady state. An error of 10 kJ/mol changes one eightfold at 300 °C. The shared entropies' error can be tenfold too, and isn't in the spread."}, "known_errors": ["Against measurements on small molecules, ωB97M-V missed three of our five marks. Its reaction enthalpies are off by 7 kJ/mol on average (8%) in 27 cases with no transition metal, which passed, and by 20 (24%) in 14 with one, which missed. Its 16 rates of abstraction are off threefold on average, which passed. Its 12 other rates are off twentyfold, and their changes between like cases by 106%, which missed. The worst are its only two of transition metals: Ti(NMe2)4 with NH3 is ten million times too slow, for no known reason, and Fe(CO)4 with H2, which changes spin, 20,000 times too fast. Its 20 activation energies are off by 7 kJ/mol (42%), which missed. In that order CCSD(T), which lacks that Ti case, is off by 6%, 16%, elevenfold, eightfold and 21%. Four more cases have no calculated rate. Nearly all the rates are of silanes and germanes, and none is of Mo, W, Ru, Rh or Ir, nor of an exchange between centres, a silylation, an addition to an oxo or a transfer of O.", "In 47 random cases with a rate, most of them small, a separate search from other random starts gave one over ten times higher in 1 (2%), by 300,000 times, and over ten times lower in 2.", "DFT refines only the potential's lowest saddle for a stage, unless that fails. "], "molecules": {"MoF6": {"spin": "singlet", "reacting_bonds": ["Mo–F 1.82 Å, order 0.97"], "charges_e": ["Mo +1.15"], "dipole_D": 0.0, "symmetry_number": 24}, "Al(CH3)3": {"spin": "singlet", "reacting_bonds": ["Al–C 1.96 Å, order 1.05"], "dipole_D": 0.01, "symmetry_number": 6}, "Mo(CH3)F5": {"spin": "singlet", "reacting_bonds": ["Mo–C 2.11 Å, order 1.10"], "charges_e": ["Mo +1.07"], "dipole_D": 2.47, "symmetry_number": 1}, "Al(CH3)2F": {"spin": "singlet", "reacting_bonds": ["Al–F 1.67 Å, order 1.06"], "charges_e": ["Al +0.65"], "dipole_D": 1.97, "symmetry_number": 2}}, "reaction_enthalpy_at_298_K_kJ_mol": {"ωB97M-V": -80.0, "PW6B95-D3(BJ)": -82.7, "PBE0-D3(BJ)": -72.8, "r²SCAN-D4": -58.7, "CCSD(T)": -91.8, "range": "33.1 kJ/mol, 43% of their mean size", "signs": "agree"}, "of_which_zero_point_kJ_mol": 6.5, "reaction_entropy_at_298_K_J_mol_K": 17.3, "ωB97M-V_reaction_free_energy_at_1_bar_kJ_mol": {"100 °C": -86.8, "200 °C": -88.9, "300 °C": -91.0, "400 °C": -93.2}, "paths": [{"whole_spin": "singlet", "tries": 128, "path": "The lowest found. A lower one may exist.", "stages": [{"imaginary_mode_cm-1": "111i", "enthalpy_over_the_free_reactants_at_298_K_kJ_mol": {"ωB97M-V": 7.4, "PW6B95-D3(BJ)": -5.4, "PBE0-D3(BJ)": 1.1, "r²SCAN-D4": -12.1, "range": "19.5 kJ/mol, of values near zero", "signs": "differ"}, "of_which_zero_point_kJ_mol": 6.6, "entropy_at_298_K_J_mol_K": -164.2, "parting": ["Mo–F 1.92 Å, order 0.62", "Al–C 1.98 Å, order 0.97"], "forming": ["Mo–C 3.34 Å, order 0.13", "Al–F 2.02 Å, order 0.24"], "charge_on_the_first_reactants_atoms_e": 0.2, "structure_Å": "Mo 0.00 0.00 0.00; F -1.51 -0.19 -1.17; F -0.30 -1.75 0.33; F 0.84 -0.39 -1.56; F -0.42 1.74 -0.20; F -0.21 0.20 1.79; F 1.73 0.31 0.44; Al -3.41 -0.03 -0.50; C -3.02 0.17 1.44; H -2.54 1.11 1.77; H -4.06 0.22 1.80; H -2.56 -0.68 1.97; C -3.92 1.61 -1.43; H -3.89 1.49 -2.53; H -3.26 2.46 -1.18; H -4.94 1.91 -1.17; C -4.05 -1.80 -1.04; H -3.44 -2.62 -0.61; H -5.09 -1.97 -0.71; H -4.03 -1.93 -2.14"}], "lowest_complexes_found": [{"what": "the products' complex", "enthalpy_over_the_free_reactants_at_298_K_kJ_mol": {"ωB97M-V": -198.4, "PW6B95-D3(BJ)": -198.9, "PBE0-D3(BJ)": -176.7, "r²SCAN-D4": -176.1, "range": "22.8 kJ/mol, 12% of their mean size", "signs": "agree"}, "entropy_at_298_K_J_mol_K": -178.2, "parting": ["Mo–F 2.10 Å, order 0.42", "Al–C 4.23 Å, order 0.00"], "forming": ["Mo–C 2.12 Å, order 1.11", "Al–F 1.82 Å, order 0.55"], "other_bonds_between_the_two": ["F–Al 1.84 Å, order 0.50"], "charge_on_the_first_reactants_atoms_e": -0.13}, {"what": "the reactants' complex", "enthalpy_over_the_free_reactants_at_298_K_kJ_mol": {"ωB97M-V": -18.2, "PW6B95-D3(BJ)": -22.6, "PBE0-D3(BJ)": -19.0, "r²SCAN-D4": -27.0, "range": "8.8 kJ/mol, 41% of their mean size", "signs": "agree"}, "entropy_at_298_K_J_mol_K": -134.5, "parting": ["Mo–F 1.86 Å, order 0.76", "Al–C 1.96 Å, order 1.06"], "forming": ["Mo–C 4.07 Å, order 0.00", "Al–F 2.25 Å, order 0.11"], "charge_on_the_first_reactants_atoms_e": 0.19}]}], "rates": {"°C": [100, 200, 300, 400], "log10_rate_constant_cm3_per_molecule_and_s": {"ωB97M-V": [-16.1, -15.7, -15.4, -15.2], "PW6B95-D3(BJ)": [-14.3, -14.3, -14.2, -14.2], "PBE0-D3(BJ)": [-15.2, -15.0, -14.8, -14.7], "r²SCAN-D4": [-13.3, -13.5, -13.6, -13.7], "range": [2.8, 2.2, 1.8, 1.5]}, "ωB97M-V_log10_chance_per_collision": [-6.5, -6.2, -6.0, -5.8], "ωB97M-V_limited_at_300_°C_by": "a saddle", "ωB97M-V_tunnelling_factor_at_the_highest_saddle": [1.0, 1.0, 1.0, 1.0]}, "run_times": ["search over shapes, conformers and spins, with the learned potential OrbMol-v2, 4 runs (7 to 13 atoms): 19 to 46 s each on 4 vCPUs (AMD EPYC).", "ωB97X-D3(BJ) relaxations and vibrations, and single points in four functionals, in PySCF, 2 runs (7 to 10 atoms): 222 to 453 s each on 8 vCPUs (AMD EPYC, Intel Xeon).", "ωB97X-D3(BJ) relaxations and vibrations, and single points in four functionals, in PySCF, 2 runs (10 to 13 atoms): 127 to 320 s each on 4 vCPUs (AMD EPYC).", "search for a reaction's path, with the learned potential OrbMol-v2, 2 runs (20 atoms): 598 to 800 s each on 16 vCPUs (AMD EPYC).", "ωB97X-D3(BJ) saddle search and vibrations, and single points in four functionals, in PySCF (20 atoms): 1,448 s on 16 vCPUs (AMD EPYC).", "ωB97X-D3(BJ) relaxation of a complex, its vibrations, and single points in four functionals, in PySCF, 2 runs (20 atoms): 2,214 to 2,551 s each on 16 vCPUs (AMD EPYC).", "CCSD(T) in a triple-zeta basis, and MP2 in that and a quadruple-zeta one, in PySCF, 2 runs (7 to 10 atoms): 585 to 1,304 s each on 16 vCPUs (AMD EPYC).", "CCSD(T) in a triple-zeta basis, and MP2 in that and a quadruple-zeta one, in PySCF, 2 runs (10 to 13 atoms): 176 to 398 s each on 8 vCPUs (AMD EPYC)."]}